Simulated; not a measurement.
{"formula": "Ba2SbAt", "space_group": "R-3m", "property": "orbital make-up of the electronic states", "method": {"name": "r²SCAN+rVV10, with Löwdin's projections of the states", "program": "our DFT code", "known_error": "In our tests on 61 crystals, our DFT code and VASP agreed within 0.05 eV on a centre and 1 point on a share nine times in ten, but another choice of orbitals often changes a share by 10 to 60% of itself, and typically moves a centre by 0.1 eV, or by 0.3 for an early metal's d and 0.7 for a metal's p."}, "notes": ["Our DFT code projects the states on free atoms' orbitals, made orthogonal by Löwdin's method, and our own script averages over energy, so counts and shares are approximate.", "A shell's centre is the mean energy of the middle 80% of its filled states, over all its element's atoms, and its marks are the means around their 10% and 90% points. Its count includes its share of the bonds, so a formally empty shell has one too.", "Energies are from the valence-band top, and states are counted down to −17 eV. A shell may have gaps between its marks, so its centre is a mean and needn't be a level. Weight in a distant band can pull a mark far out, and the centre too.", "The shares of the highest filled and the lowest empty state are means over any states that are degenerate with them. Those within 0.3 eV can differ, since a flatter band nearby can outweigh that state.", "The rest of the states lies in shells that aren't named, such as most elements' outer s, or in no orbital, as between the atoms. Most metals' empty p shells aren't projected on, so their neighbours' counts and shares take in part of that weight.", "The empty d shell of Ba is projected on for the shares, and not for the counts.", "The d shell of Ba is wide enough to take in part of the neighbours' states, so its weight in the filled states can be too high.", "These states are calculated without spin–orbit coupling, which would split At 6p, Ba 5p and Sb 5p.", "The remaining notes are on the crystal's structure and ground state.", "Nearly all the compounds of At from which the hull is built are copies of like elements' compounds, so a missing competing phase is likelier than usual.", "Spin–orbit coupling, left out unless a result names it, is strong in At. In our r²SCAN tests it raised four astatides' formation energies by 0.2 eV per At atom, lowered KAtF₄'s by as much, and narrowed the astatides' gaps by up to 0.9 eV.", "The gap in r²SCAN+rVV10 is typically 20 to 30% too narrow, by our tests.", "With spin–orbit coupling a gap in r²SCAN+rVV10 is usually too narrow, so it needn't be nearer the real one than the gap without."], "values": {"filled_shells": {"Ba 5p": {"electrons_per_atom": 6.0, "centre_eV": -13.23, "lower_mark_eV": -13.4, "upper_mark_eV": -13.1}, "Sb 5s": {"electrons_per_atom": 1.8, "centre_eV": -7.22, "lower_mark_eV": -7.7, "upper_mark_eV": -7.1}, "Sb 5p": {"electrons_per_atom": 5.0, "centre_eV": -0.38, "lower_mark_eV": -0.9, "upper_mark_eV": -0.1}, "At 6p": {"electrons_per_atom": 5.7, "centre_eV": -3.32, "lower_mark_eV": null, "upper_mark_eV": -3.0}}, "shares_within_0.3_eV_of_the_valence_band_top_percent": {"Sb 5p": 68, "Ba 5d": 27, "At 6p": 1, "the rest": 3}, "shares_within_0.3_eV_of_the_conduction_band_bottom_percent": {"Ba 5d": 93, "Sb 5p": 1, "At 6p": 1, "the rest": 4}, "shares_of_the_highest_filled_state_percent": {"Sb 5p": 66, "Ba 5d": 27, "At 6p": 5, "the rest": 2}, "shares_of_the_lowest_empty_state_percent": {"Ba 5d": 96, "the rest": 4}}, "structure": {"cell": {"a": 5.073, "c": 25.072}, "sites": [["Ba", "6c", 0, 0, 0.2623], ["Sb", "3a", 0, 0, 0], ["At", "3b", 0, 0, 0.5]], "relaxed_in": "r²SCAN+rVV10", "starting_structure": "a guess, made by putting other elements into another crystal's structure, with its cell estimated from like compounds, by learned potentials and a fit to DFT's volumes"}, "ground_state": {"method": "r²SCAN+rVV10", "program": "our DFT code", "energy_above_hull_meV_per_atom": 0, "magnetic_order": "none"}, "notes_on_the_results": {"notes": ["Part of At 6p lies far down, among the s bands, which pull its lower mark down to −3.7 eV, so that isn't given as a value.", "The highest energy at which Ba 5p holds most of the states is −13.08 eV, and the next band begins 5.65 eV above that."]}, "run_times": {"this_property": ["Our DFT code, r²SCAN+rVV10 single point with density of states, 2 runs (4 atoms, 6×6×6 k-mesh, 13×13×13 k-mesh for the density of states): 9 to 20 s each on 16 vCPUs.", "Of these, the runs added for the analysis of the shells (methods run: r²SCAN+rVV10) used 2.4 vCPU-minutes.", "Of these, the runs added for the analysis of the band edges (methods run: r²SCAN+rVV10) used 5.3 vCPU-minutes.", "A calculation may also rest on runs that weren't added for it."]}}